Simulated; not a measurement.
{"formula": "SrGa2(P2O7)2", "space_group": "P-1", "property": "phonon spectrum", "method": {"name": "harmonic phonons by finite displacements in r²SCAN", "program": "The DFT code for the forces and phonopy 4.13 for the interpolation, with our own scripts for the force constants and sums", "known_error": "In our tests of r²SCAN on insulators without moments, the highest optical frequency at Γ, without any longitudinal shift, was typically 1.3% from the measured one (91 crystals) and the entropy at 298 K 1.2% (62), with nine in ten within about 6 and 4%, but one soft polar mode was 30% too low."}, "notes": ["The force constants are from frozen waves at 12 distinct wavevectors, on a superlattice that is at least 14 Å across.", "The LO–TO splitting is from Born charges and ε∞ found by perturbation theory with r²SCAN.", "The optical frequencies at Γ are without the shift of the longitudinal modes.", "The sums over the modes are given whether or not the crystal survives to each temperature, and leave out anharmonicity and thermal expansion.", "An instability between the calculated wavevectors could be missed, as could a weak one to a uniform strain.", "The Debye temperature is that of a Debye spectrum with the same mean frequency, and can lie far from the usual one, which rests on the sound waves.", "The dispersion's lines are in the reciprocal axes of the conventional cell, and run from Γ up to the wave that doubles the primitive cell. A point with * is interpolated, which is least sure for the lowest branches, and can make a real mode imaginary. At ζ = 0 the longitudinal modes have their shift for that direction.", "Wavevectors q are in the reciprocal axes of the conventional cell.", "The remaining notes are on the crystal's structure and ground state.", "The gap in r²SCAN is typically 20 to 30% too narrow, by our tests."], "structure": {"cell": {"a": 4.741, "b": 7.08, "c": 7.732, "alpha": 90.03, "beta": 87.32, "gamma": 73.15}, "sites": [["Sr", "1a", 0, 0, 0], ["Ga", "1b", 0, 0, 0.5], ["Ga", "1e", 0.5, 0.5, 0], ["P", "2i", 0.0362, 0.3766, 0.2434], ["P", "2i", 0.384, 0.2342, 0.6961], ["O", "2i", 0.0961, 0.1836, 0.3372], ["O", "2i", 0.117, 0.6453, 0.9235], ["O", "2i", 0.1777, 0.103, 0.7008], ["O", "2i", 0.1912, 0.4525, 0.6455], ["O", "2i", 0.317, 0.4319, 0.2072], ["O", "2i", 0.3748, 0.8154, 0.4429], ["O", "2i", 0.4896, 0.2433, 0.8809]], "relaxed_in": "r²SCAN", "starting_structure": "a guess, made by putting other elements into another crystal's structure, and relaxing or resizing it with learned potentials"}, "values": {"has_imaginary_modes": false, "highest_frequency_cm-1": 1281, "optical_frequencies_at_gamma_cm-1": [54, 92, 103, 123, 138, 139, 155, 177, 191, 196, 206, 211, 219, 231, 234, 238, 243, 256, 264, 271, 298, 312, 318, 334, 360, 370, 399, 401, 421, 429, 456, 466, 496, 498, 521, 531, 538, 544, 566, 570, 581, 604, 629, 630, 746, 773, 934, 952, 1007, 1008, 1035, 1036, 1046, 1056, 1111, 1115, 1148, 1167, 1190, 1242], "highest_longitudinal_frequency_at_gamma_cm-1": 1279, "frequencies_at_zone_boundary_cm-1": {"q = (0, 1/2, 0)": [45, 73, 80, 88, 97, 129, 132, 145, 153, 156, 169, 189, 192, 197, 202, 225, 227, 229, 237, 251, 260, 280, 282, 288, 294, 320, 330, 356, 358, 400, 405, 422, 437, 458, 469, 497, 502, 530, 535, 545, 557, 562, 572, 593, 601, 635, 654, 740, 770, 937, 984, 1017, 1017, 1038, 1049, 1055, 1060, 1114, 1118, 1169, 1174, 1217, 1244], "q = (0, 0, 1/2)": [49, 61, 76, 76, 92, 99, 111, 127, 139, 150, 157, 169, 193, 216, 220, 221, 223, 240, 251, 258, 266, 270, 286, 291, 307, 331, 336, 360, 371, 395, 411, 419, 443, 456, 467, 496, 499, 525, 525, 540, 541, 564, 569, 592, 609, 629, 630, 760, 769, 934, 951, 1017, 1021, 1038, 1038, 1057, 1081, 1109, 1114, 1150, 1178, 1236, 1240], "q = (0, 1/2, 1/2)": [51, 79, 82, 92, 99, 122, 131, 140, 143, 162, 177, 188, 193, 201, 201, 212, 216, 232, 242, 249, 262, 271, 281, 300, 301, 316, 332, 353, 362, 390, 395, 431, 433, 458, 463, 500, 500, 532, 537, 550, 553, 555, 576, 587, 610, 620, 662, 742, 766, 938, 973, 1015, 1031, 1032, 1037, 1067, 1070, 1113, 1118, 1164, 1194, 1200, 1241], "q = (1/2, 1/2, 1/2)": [66, 75, 108, 111, 116, 132, 134, 141, 164, 167, 184, 191, 192, 206, 215, 216, 224, 238, 242, 260, 267, 274, 280, 301, 305, 316, 329, 344, 359, 366, 388, 420, 426, 452, 460, 492, 496, 516, 524, 540, 557, 569, 575, 605, 611, 624, 644, 753, 763, 934, 942, 1008, 1012, 1030, 1048, 1053, 1063, 1123, 1137, 1155, 1193, 1217, 1267], "q = (1/2, 0, 0)": [69, 74, 100, 107, 124, 133, 148, 157, 168, 174, 176, 177, 182, 212, 225, 229, 233, 238, 246, 257, 267, 268, 276, 296, 310, 314, 322, 340, 349, 368, 379, 419, 428, 454, 460, 492, 493, 521, 537, 558, 570, 572, 582, 596, 607, 627, 633, 744, 760, 933, 945, 1011, 1022, 1037, 1038, 1050, 1058, 1138, 1149, 1156, 1189, 1213, 1264], "q = (1/2, 1/2, 0)": [72, 76, 89, 118, 118, 136, 146, 147, 152, 160, 168, 176, 204, 204, 210, 231, 234, 237, 243, 248, 258, 290, 290, 295, 311, 321, 333, 345, 351, 360, 401, 410, 440, 442, 466, 489, 496, 514, 527, 544, 558, 565, 578, 596, 608, 635, 636, 747, 768, 928, 951, 1012, 1018, 1034, 1040, 1047, 1054, 1120, 1129, 1170, 1197, 1211, 1274], "q = (1/2, 0, 1/2)": [74, 81, 91, 108, 116, 134, 138, 161, 163, 170, 176, 189, 208, 213, 213, 222, 229, 232, 246, 249, 257, 283, 288, 293, 309, 316, 322, 332, 350, 361, 395, 410, 439, 451, 461, 487, 498, 518, 537, 543, 569, 575, 584, 596, 614, 627, 633, 749, 757, 930, 946, 1000, 1014, 1039, 1040, 1061, 1063, 1141, 1141, 1170, 1192, 1196, 1262]}, "dispersion_cm-1": {"(ζ, 0, 0)": {"ζ = 0": [0, 0, 0, 66, 92, 103, 124, 138, 140, 155, 178, 191, 201, 208, 211, 221, 233, 236, 238, 251, 256, 265, 271, 308, 318, 334, 338, 360, 371, 401, 401, 421, 429, 465, 466, 496, 500, 521, 532, 538, 566, 570, 571, 581, 604, 629, 637, 746, 773, 933, 963, 1007, 1009, 1035, 1041, 1056, 1061, 1111, 1146, 1148, 1170, 1242, 1255], "ζ = 1/4": [60, 64, 72, 84, 110, 120, 133, 146, 161, 165, 171, 179, 192, 205, 215, 226, 234, 242, 244, 249, 260, 270, 285, 305, 309, 317, 329, 350, 360, 379, 397, 416, 438, 448, 467, 493, 498, 521, 534, 548, 566, 568, 582, 594, 601, 630, 633, 744, 767, 933, 953, 1008, 1014, 1035, 1046, 1053, 1061, 1122, 1146, 1156, 1178, 1224, 1262], "ζ = 1/2": [69, 74, 100, 107, 124, 133, 148, 157, 168, 174, 176, 177, 182, 212, 225, 229, 233, 238, 246, 257, 267, 268, 276, 296, 310, 314, 322, 340, 349, 368, 379, 419, 428, 454, 460, 492, 493, 521, 537, 558, 570, 572, 582, 596, 607, 627, 633, 744, 760, 933, 945, 1011, 1022, 1037, 1038, 1050, 1058, 1138, 1149, 1156, 1189, 1213, 1264]}, "(0, ζ, 0)": {"ζ = 0": [0, 0, 0, 55, 92, 103, 129, 138, 140, 155, 177, 191, 199, 207, 211, 220, 232, 238, 239, 255, 256, 271, 294, 300, 312, 321, 334, 360, 370, 399, 401, 421, 432, 458, 466, 496, 499, 521, 538, 539, 565, 566, 572, 581, 605, 629, 654, 748, 773, 933, 981, 1007, 1021, 1035, 1041, 1056, 1072, 1111, 1116, 1148, 1189, 1226, 1242], "ζ = 1/4*": [34, 46, 61, 88, 88, 119, 124, 135, 150, 152, 178, 187, 194, 200, 208, 223, 227, 232, 249, 251, 257, 274, 286, 297, 307, 317, 332, 357, 366, 395, 406, 423, 433, 458, 468, 496, 501, 523, 537, 543, 560, 565, 572, 588, 603, 631, 655, 744, 771, 935, 982, 1011, 1020, 1037, 1044, 1052, 1069, 1113, 1117, 1155, 1185, 1221, 1244], "ζ = 1/2": [45, 73, 80, 88, 97, 129, 132, 145, 153, 156, 169, 189, 192, 197, 202, 225, 227, 229, 237, 251, 260, 280, 282, 288, 294, 320, 330, 356, 358, 400, 405, 422, 437, 458, 469, 497, 502, 530, 535, 545, 557, 562, 572, 593, 601, 635, 654, 740, 770, 937, 984, 1017, 1017, 1038, 1049, 1055, 1060, 1114, 1118, 1169, 1174, 1217, 1244]}, "(0, 0, ζ)": {"ζ = 0": [0, 0, 0, 55, 103, 107, 123, 138, 139, 155, 178, 191, 201, 209, 211, 228, 234, 238, 242, 247, 256, 266, 271, 301, 315, 334, 334, 360, 370, 401, 408, 421, 431, 463, 466, 496, 500, 521, 532, 538, 544, 566, 572, 581, 614, 629, 632, 757, 773, 933, 952, 1007, 1032, 1035, 1046, 1056, 1073, 1111, 1116, 1148, 1176, 1237, 1242], "ζ = 1/4*": [38, 42, 54, 63, 90, 106, 117, 134, 141, 154, 168, 179, 198, 211, 215, 223, 230, 240, 249, 250, 262, 269, 276, 298, 311, 333, 335, 360, 371, 397, 410, 420, 437, 460, 466, 496, 500, 522, 530, 539, 543, 565, 570, 587, 612, 629, 631, 758, 772, 934, 951, 1011, 1028, 1035, 1043, 1057, 1077, 1110, 1115, 1149, 1177, 1237, 1241], "ζ = 1/2": [49, 61, 76, 76, 92, 99, 111, 127, 139, 150, 157, 169, 193, 216, 220, 221, 223, 240, 251, 258, 266, 270, 286, 291, 307, 331, 336, 360, 371, 395, 411, 419, 443, 456, 467, 496, 499, 525, 525, 540, 541, 564, 569, 592, 609, 629, 630, 760, 769, 934, 951, 1017, 1021, 1038, 1038, 1057, 1081, 1109, 1114, 1150, 1178, 1236, 1240]}}, "density_of_states": {"bin_width_cm-1": 100, "percent_of_modes": [6, 15, 17, 11, 10, 11, 5, 3, 0, 3, 10, 6, 3]}, "mean_frequency_cm-1": 509, "mean_frequency_by_element_cm-1": {"Sr": 112, "Ga": 235, "P": 653, "O": 536}, "debye_temperature_of_the_mean_frequency_K": 977, "widest_gap_cm-1": 155, "branch_groups": [{"branches": 35, "range_cm-1": [0, 472], "kinetic_energy_percent": {"O": 64, "Ga": 16, "P": 12}}, {"branches": 2, "range_cm-1": [487, 504], "kinetic_energy_percent": {"O": 76, "P": 23}}, {"branches": 10, "range_cm-1": [514, 662], "kinetic_energy_percent": {"O": 74, "P": 23}}, {"branches": 2, "range_cm-1": [740, 773], "kinetic_energy_percent": {"P": 51, "O": 48}}, {"branches": 2, "range_cm-1": [928, 988], "kinetic_energy_percent": {"O": 78, "P": 22}}, {"branches": 6, "range_cm-1": [1000, 1100], "kinetic_energy_percent": {"O": 73, "P": 26}}, {"branches": 6, "range_cm-1": [1108, 1281], "kinetic_energy_percent": {"O": 65, "P": 35}}], "zero_point_energy_meV_per_atom": 94.7, "vibrational_free_energy_meV_per_atom": {"50 K": 95, "100 K": 93, "200 K": 86, "298 K": 73, "600 K": 2, "1000 K": -143}, "vibrational_entropy_J_per_K_mol_atoms": {"50 K": 1.0, "100 K": 3.8, "200 K": 10.1, "298 K": 15.7, "600 K": 28.9, "1000 K": 40.4}, "isochoric_heat_capacity_J_per_K_mol_atoms": {"50 K": 2.2, "100 K": 6.2, "200 K": 12.2, "298 K": 15.9, "600 K": 21.3, "1000 K": 23.4}, "isochoric_specific_heat_at_298_K_J_per_g_K": 0.582, "mean_on_site_force_constant_N_per_m": {"Sr": 93, "Ga": 291, "P": 1034, "O": 379}, "rms_displacement_along_one_axis_at_298_K_Å": {"Sr": 0.113, "Ga": 0.068, "P": 0.065, "O": 0.089}, "rms_displacement_along_one_axis_at_0_K_Å": {"Sr": 0.047, "Ga": 0.037, "P": 0.039, "O": 0.056}, "rms_displacement_by_axis_at_298_K_Å": {"Sr": {"a": 0.143, "b": 0.084, "c": 0.111}, "Ga": {"a": 0.066, "b": 0.068, "c": 0.069}, "P": {"a": 0.064, "b": 0.064, "c": 0.068}, "O": {"a": 0.089, "b": 0.09, "c": 0.088}}}, "ground_state": {"method": "r²SCAN", "program": "dft", "energy_above_hull_meV_per_atom": 0, "magnetic_order": "none"}, "notes_on_the_results": {"notes": ["The zone's boundary is listed only where a wave doubles the cell. The softest mode there has 89% of its kinetic energy on Sr, and moves the atoms mostly along a. Sr moves furthest."]}, "run_times": {"this_property": ["r²SCAN single point, 437 runs: from 5 s (21 atoms, 64 k-points) to 98 s (84 atoms, 16 k-points) on 16 vCPUs, summing to 3.0 h.", "r²SCAN DFPT permittivity and Born charges with their ground state (21 atoms, 40 k-points, further k-points of its own for the field's response): 23 s on 16 vCPUs (AMD EPYC).", "phonopy, phonon spectrum and thermal properties from given force constants (21 atoms): 10 s on 4 vCPUs (AMD EPYC).", "phonopy, phonon density of states from given force constants (21 atoms): 5 s on 4 vCPUs (AMD EPYC).", "phonopy, phonon dispersion from given force constants (21 atoms): 2 s on 4 vCPUs (AMD EPYC).", "Together these used 49 vCPU-hours."]}}